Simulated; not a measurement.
{"material": "Pm-3m Sr₃BiN(110) on C2/c LuNbO₄(010)", "family": "junctions of semiconductors and insulators", "design": {"substrate": "LuNbO4", "film": "Sr3BiN", "fit": 1}, "method": "One abrupt interface between two stoichiometric slabs in vacuum, at 0 K, with the film strained to the substrate. Indices are on the axes of each space group's standard setting. Each crystal was relaxed beforehand in r²SCAN+rVV10 in VASP. The learned potential PET-MAD ranked its faces and endings, and with D3 chose the arrangement, and but for magnetic metals and some other magnets set the film's thinning and inner displacements and each slab's far face, which DFT holds as they are. r²SCAN+rVV10 in our DFT code (PAW, 480 eV, dipole correction) relaxed up to 6 Å on each side of the interface, and the same atoms of each slab alone, for up to three pairs of endings. The values are those of the pair with the highest work of separation less the cost of its two cuts, which is the potential's less what the bare slabs gain in DFT. Band edges are those of the unstrained bulk crystals in HSE06, plus any spin–orbit shift, lined up by the atoms' potentials in each slab's middle, and followed to the interface along any field there. The spin–orbit shifts of Sr₃BiN are HSE06's own, on that build. They're how far the whole zone's edges move, against the mean potential, when the coupling is turned on. The spin–orbit shifts of LuNbO₄ are from r²SCAN in VASP.", "check_against_measurements": {"summary": "The valence offsets were compared with published measurements on 103 pairs, whatever face was measured, and the conduction offsets on 40, many of them derived from measured gaps. They were 0.91 and 0.93 eV off (root mean square). Half of the valence offsets were within 0.38 eV, but 19 missed by over 1 eV, and the worst by 3.9 eV. Sorted afterwards, those with a face that is said to be made neutral by a partly filled plane, or with a warning of a field, did no better than predicting no change, and those with a gap of over 6 eV were about 1.2 eV off. The work and the dipole are unchecked. About a fifth of the library was added after this comparison: most of its magnets, ordered alloys and semimetals, every crystal of over 24 atoms, and those with Pr, Nd or a noble gas.", "properties": {"valence offset": {"bar": "missed, with a mean error in a change of 0.92 eV, against a bar of 0.35 and 1.76 for predicting no change", "least_change_taken_as_resolved": "0.95 eV"}, "conduction offset": {"bar": "missed, with a mean error in a change of 0.70 eV, against a bar of 0.35 and 1.42 for predicting no change", "least_change_taken_as_resolved": "0.95 eV"}}}, "known_limit": "Where our DFT code holds a lanthanide's 4f shell in the core, it uses pslibrary's PAW files with an added f projector. That projector was set by agreement with VASP, so a repeat in VASP isn't wholly independent. Our DFT code often warns that a k-mesh, which is shifted off Γ, lacks the crystal's symmetry. For 107 bulk crystals with that warning, the HSE06 gaps were within 0.1 eV of VASP's. Its effect on the slabs is untested.", "warnings": ["The 4f electrons of Lu are held in the core, as for a trivalent atom, by pslibrary's PAW files with an added f projector that was set by agreement with VASP.", "Nothing tests how far the two crystals would react in time, or whether this interface could be grown. Other faces, endings or oxygen contents can give very different values."], "caution": "Some of these results are doubtful; see the notes after them.", "substrate": {"formula": "LuNbO4", "space_group": "C2/c", "lattice_lengths_A": null, "face": "(010)", "cells_in_the_ending": 1, "outer_planes_before_relaxing": "O₂, LuNb at 1.0 Å, O₂ at 1.9 Å, O₂ at 2.6 Å", "on_the_relaxed_bare_face": "each element's outermost atom lies at a depth of 0.0 Å for O, 1.0 Å for Lu and 1.0 Å for Nb", "hse06_gap_eV": 5.19, "r2scan_rvv10_gap_without_spin_orbit_coupling_eV": 4.1, "spin_orbit_coupling_included": true, "bare_ionisation_energy_eV": 8.66, "bare_electron_affinity_eV": 3.47}, "film": {"formula": "Sr3BiN", "space_group": "Pm-3m", "lattice_lengths_A": [5.209, 5.209, 5.209], "face": "(110)", "cells_in_the_ending": 1, "outer_planes_before_relaxing": "Sr, SrBiN at 1.8 Å (the cut goes through a plane of Sr₂, and leaves it partly filled, with Sr)", "on_the_relaxed_bare_face": "each element's outermost atom lies at a depth of 0.0 Å for Sr, 1.4 Å for N and 1.5 Å for Bi", "note": "The lattice lengths are the unstrained crystal's, and the bare levels the strained film's.", "hse06_gap_eV": 0.58, "r2scan_rvv10_gap_without_spin_orbit_coupling_eV": 0.55, "spin_orbit_coupling_included": true, "bare_ionisation_energy_eV": 1.82, "bare_electron_affinity_eV": 1.24}, "fit": null, "values": {"valence_offset_eV": 4.88, "conduction_offset_eV": 0.26, "work_of_separation_J_per_m2": 0.54, "shortest_distance_across_A": 2.64, "interface_dipole_eV": -1.97, "alignment": "staggered (type II), with the lower conduction edge in LuNbO₄ and the higher valence edge in Sr₃BiN"}, "standard_errors": {"valence_offset_eV": 0.2, "conduction_offset_eV": 0.2, "interface_dipole_eV": 0.2}, "definitions": {"valence_offset_eV": "The film's valence edge less the substrate's.", "conduction_offset_eV": "The film's conduction edge less the substrate's.", "work_of_separation_J_per_m2": "The energy to part the interface into two relaxed slabs, with the film still strained.", "shortest_distance_across_A": "The shortest distance between an atom of the substrate and one of the film.", "interface_dipole_eV": "How far joining raises the film's levels against the substrate's, from where a common vacuum level puts them.", "standard_errors": "Rough allowances for tied endings, a field in a slab, charge in r²SCAN's bands or a semimetal's gap on the k-mesh. They aren't statistical, and leave out the method's own error."}, "search": ["the learned potential PET-MAD, with D3's dispersion, relaxed 32 placings, and has a work of separation of 0.84 J/m² for this one", "LuNbO₄ ends, before relaxing and in one cell of its face, in O₂, LuNb at 1.0 Å, O₂ at 1.9 Å, O₂ at 2.6 Å", "Sr₃BiN ends, before relaxing and in one cell of its face, in Sr, SrBiN at 1.8 Å (the cut goes through a plane of Sr₂, and leaves it partly filled, with Sr)"], "other_endings": [], "bonding": "shortest distance across 2.64 Å (Sr–O, the film's atom first); contacts within 1.17 times their covalent radii and 0.7 Å of both atoms' shortest: Sr–O 5.2 per nm² at 2.64–2.66 Å", "structure": {"cell_A": [[0.346, 5.151, 0.0], [-15.057, 0.0, 0.0], [0.0, 0.0, 57.6]], "symbols": "O O Lu Nb O O O O Nb Lu O O O O Lu Nb O O O O Nb Lu O O O O Lu Nb O O O O Nb Lu O O O O Lu Nb O O O O Nb Lu O O O O Lu Nb O O O O Nb Lu O O O O Lu Nb O O O O Nb Lu O O O O Lu Nb O O O O Nb Lu O O O O Lu Nb O O O O Nb Lu O O O O Lu Nb O O O O Nb Lu O O O O Lu Nb O O O O Nb Lu O O O O Lu Nb O O O O Nb Lu O O O O Lu Nb O O O O Nb Lu O O Sr Sr Bi N Sr Sr Sr Bi N Sr Sr Sr Bi N Sr Sr Sr Bi N Sr Sr Sr Bi N Sr Sr Sr Bi N Sr Sr Sr Bi N Sr Sr Sr Bi N Sr Sr Sr Bi N Sr Sr Sr Bi N Sr Sr Sr Bi N Sr Sr Sr Bi N Sr", "substrate_atoms": 144, "positions_from_the_learned_potential_A": [[-9.91, 4.06, 6.74], [-7.31, 1.11, 6.74], [-8.61, 2.58, 7.74], [-6.28, 0.01, 7.77], [-7.15, 3.91, 8.61], [-5.05, 1.25, 8.61], [-7.61, 1.31, 9.41], [-9.6, 3.85, 9.41], [-8.78, 0.0, 10.19], [-6.1, 2.58, 10.42], [-4.97, 0.86, 11.3], [-7.23, 4.29, 11.3], [-7.4, 1.71, 12.14], [-4.8, 3.44, 12.14], [-6.27, 0.0, 13.05], [-8.61, 2.58, 13.25], [-9.76, 1.28, 14.09], [-7.46, 3.87, 14.09], [-4.95, 3.87, 14.77], [-7.25, 1.28, 14.77], [-6.1, 2.58, 15.61], [-8.44, 5.15, 15.8], [-7.31, 3.44, 16.71], [-9.91, 1.71, 16.71], [-9.74, 4.28, 17.5], [-7.48, 0.87, 17.5], [-8.61, 2.58, 18.41], [-6.27, 0.0, 18.61], [-7.07, 3.86, 19.44], [-5.13, 1.29, 19.44], [-7.64, 1.29, 20.12], [-9.58, 3.86, 20.12], [-8.78, 0.0, 20.96], [-6.1, 2.58, 21.16], [-4.98, 0.87, 22.07], [-7.23, 4.28, 22.07], [-7.42, 1.71, 22.91], [-4.8, 3.44, 22.93], [-5.95, 5.14, 23.72], [-8.62, 2.56, 24.01], [-9.83, 1.28, 24.86], [-7.42, 3.84, 24.82], [-4.88, 3.79, 25.64], [-7.32, 1.28, 25.57], [-6.11, 2.52, 26.4], [-8.43, 5.13, 26.4], [-7.27, 3.51, 27.48], [-9.94, 1.57, 27.57], [-4.89, 4.06, 6.74], [-2.29, 1.11, 6.74], [-3.59, 2.58, 7.74], [-1.26, 0.01, 7.77], [-2.13, 3.91, 8.61], [-0.03, 1.25, 8.61], [-2.59, 1.31, 9.41], [-4.59, 3.85, 9.41], [-3.76, 0.0, 10.19], [-1.08, 2.58, 10.42], [0.05, 0.86, 11.3], [-2.21, 4.29, 11.3], [-2.38, 1.71, 12.14], [0.22, 3.44, 12.14], [-1.25, 0.0, 13.05], [-3.59, 2.58, 13.25], [-4.74, 1.28, 14.09], [-2.44, 3.87, 14.09], [0.07, 3.87, 14.77], [-2.23, 1.28, 14.77], [-1.08, 2.58, 15.61], [-3.76, 0.0, 15.8], [-2.29, 3.44, 16.71], [-4.89, 1.71, 16.71], [-4.72, 4.28, 17.5], [-2.47, 0.87, 17.5], [-3.59, 2.58, 18.41], [-1.25, 0.0, 18.61], [-2.06, 3.86, 19.44], [-0.11, 1.29, 19.44], [-2.62, 1.29, 20.12], [-4.57, 3.86, 20.12], [-3.76, 0.0, 20.96], [-1.08, 2.58, 21.16], [0.04, 0.87, 22.07], [-2.21, 4.28, 22.07], [-2.39, 1.71, 22.91], [-14.82, 3.44, 22.94], [-1.24, 0.01, 23.73], [-3.6, 2.55, 24.0], [-4.8, 1.27, 24.82], [-2.39, 3.84, 24.83], [0.14, 3.89, 25.61], [-2.33, 1.31, 25.56], [-1.11, 2.61, 26.29], [-3.43, 5.14, 26.42], [-2.08, 3.66, 27.5], [-5.08, 1.44, 27.47], [0.13, 4.06, 6.74], [-12.33, 1.11, 6.74], [-13.63, 2.58, 7.74], [-11.29, 0.01, 7.77], [-12.17, 3.91, 8.61], [-10.07, 1.25, 8.61], [-12.63, 1.31, 9.41], [-14.62, 3.85, 9.41], [-13.8, 0.0, 10.19], [-11.12, 2.58, 10.42], [-9.99, 0.86, 11.3], [-12.25, 4.29, 11.3], [-12.42, 1.71, 12.14], [-9.82, 3.44, 12.14], [-11.29, 0.0, 13.05], [-13.63, 2.58, 13.25], [-14.78, 1.28, 14.09], [-12.48, 3.87, 14.09], [-9.97, 3.87, 14.77], [-12.27, 1.28, 14.77], [-11.12, 2.58, 15.61], [-13.8, 0.0, 15.8], [-12.33, 3.44, 16.71], [-14.93, 1.71, 16.71], [-14.75, 4.28, 17.5], [-12.5, 0.87, 17.5], [-13.63, 2.58, 18.41], [-11.29, 0.0, 18.61], [-12.09, 3.86, 19.44], [-10.15, 1.29, 19.44], [-12.66, 1.29, 20.12], [-14.6, 3.86, 20.12], [-13.8, 0.0, 20.96], [-11.12, 2.58, 21.16], [-9.99, 0.87, 22.07], [-12.24, 4.28, 22.07], [-12.41, 1.73, 23.01], [-9.82, 3.44, 22.92], [-10.94, 5.14, 23.74], [-13.61, 2.63, 24.07], [-14.83, 1.34, 24.87], [-12.45, 3.94, 24.89], [-9.9, 3.82, 25.59], [-12.38, 1.41, 25.78], [-11.09, 2.61, 26.49], [-13.82, 0.04, 26.56], [-12.02, 3.8, 27.54], [-0.15, 1.57, 27.5], [-4.83, 2.62, 50.86], [-7.36, 0.1, 49.53], [-3.47, 0.03, 49.33], [-6.71, 2.69, 49.47], [-1.44, 2.63, 47.78], [-5.19, 2.66, 47.47], [-3.36, 0.09, 45.78], [-7.13, 0.09, 45.78], [-3.19, 2.67, 45.78], [-5.07, 2.67, 43.94], [-1.31, 2.67, 43.94], [-7.13, 0.09, 42.1], [-3.36, 0.09, 42.1], [-6.95, 2.67, 42.1], [-1.31, 2.67, 40.26], [-5.07, 2.67, 40.26], [-3.36, 0.09, 38.42], [-7.13, 0.09, 38.42], [-3.19, 2.67, 38.42], [-5.07, 2.67, 36.58], [-1.31, 2.67, 36.58], [-7.11, 0.09, 34.74], [-3.42, 0.11, 34.82], [-6.96, 2.66, 34.85], [-1.44, 2.66, 33.08], [-5.22, 2.63, 32.71], [-3.63, 0.09, 31.04], [-7.3, 0.03, 31.29], [-3.05, 2.69, 31.22], [-1.09, 2.63, 29.67], [-12.36, 2.62, 50.86], [-14.89, 0.1, 49.53], [-10.99, 0.03, 49.33], [-14.24, 2.69, 49.47], [-8.97, 2.63, 47.78], [-12.72, 2.66, 47.47], [-10.89, 0.09, 45.78], [-14.66, 0.09, 45.78], [-10.72, 2.67, 45.78], [-12.6, 2.67, 43.94], [-8.84, 2.67, 43.94], [-14.66, 0.09, 42.1], [-10.89, 0.09, 42.1], [-14.48, 2.67, 42.1], [-8.84, 2.67, 40.26], [-12.6, 2.67, 40.26], [-10.89, 0.09, 38.42], [-14.66, 0.09, 38.42], [-10.72, 2.67, 38.42], [-12.6, 2.67, 36.58], [-8.84, 2.67, 36.58], [-14.58, 0.08, 34.71], [-10.96, 0.11, 34.83], [-14.49, 2.65, 34.84], [-9.0, 2.69, 33.01], [-12.68, 2.62, 32.65], [-11.18, 0.06, 30.71], [-14.78, 0.02, 31.21], [-10.55, 2.71, 31.09], [-8.55, 2.56, 29.56]], "relaxed_positions_A": [[-9.91, 4.06, 6.74], [-7.31, 1.11, 6.74], [-8.61, 2.58, 7.74], [-6.28, 0.01, 7.77], [-7.15, 3.91, 8.61], [-5.05, 1.25, 8.61], [-7.61, 1.31, 9.41], [-9.6, 3.85, 9.41], [-8.78, 0.0, 10.19], [-6.1, 2.58, 10.42], [-4.97, 0.86, 11.3], [-7.23, 4.29, 11.3], [-7.4, 1.71, 12.14], [-4.8, 3.44, 12.14], [-6.27, 0.0, 13.05], [-8.61, 2.58, 13.25], [-9.76, 1.28, 14.09], [-7.46, 3.87, 14.09], [-4.95, 3.87, 14.77], [-7.25, 1.28, 14.77], [-6.1, 2.58, 15.61], [-8.44, 5.15, 15.8], [-7.31, 3.44, 16.71], [-9.91, 1.71, 16.71], [-9.74, 4.28, 17.5], [-7.48, 0.87, 17.5], [-8.61, 2.58, 18.41], [-6.27, 0.0, 18.61], [-7.07, 3.86, 19.44], [-5.13, 1.29, 19.44], [-7.64, 1.29, 20.12], [-9.58, 3.86, 20.12], [-8.78, 0.0, 20.96], [-6.1, 2.58, 21.16], [-4.98, 0.87, 22.07], [-7.23, 4.28, 22.07], [-7.39, 1.7, 22.87], [-4.83, 3.44, 22.88], [-5.94, 5.14, 23.74], [-8.62, 2.56, 23.97], [-9.79, 1.26, 24.8], [-7.44, 3.86, 24.77], [-4.9, 3.81, 25.59], [-7.29, 1.25, 25.53], [-6.09, 2.51, 26.38], [-8.41, 5.13, 26.37], [-7.29, 3.49, 27.41], [-9.96, 1.55, 27.49], [-4.89, 4.06, 6.74], [-2.29, 1.11, 6.74], [-3.59, 2.58, 7.74], [-1.26, 0.01, 7.77], [-2.13, 3.91, 8.61], [-0.03, 1.25, 8.61], [-2.59, 1.31, 9.41], [-4.59, 3.85, 9.41], [-3.76, 0.0, 10.19], [-1.08, 2.58, 10.42], [0.05, 0.86, 11.3], [-2.21, 4.29, 11.3], [-2.38, 1.71, 12.14], [0.22, 3.44, 12.14], [-1.25, 0.0, 13.05], [-3.59, 2.58, 13.25], [-4.74, 1.28, 14.09], [-2.44, 3.87, 14.09], [0.07, 3.87, 14.77], [-2.23, 1.28, 14.77], [-1.08, 2.58, 15.61], [-3.76, 0.0, 15.8], [-2.29, 3.44, 16.71], [-4.89, 1.71, 16.71], [-4.72, 4.28, 17.5], [-2.47, 0.87, 17.5], [-3.59, 2.58, 18.41], [-1.25, 0.0, 18.61], [-2.06, 3.86, 19.44], [-0.11, 1.29, 19.44], [-2.62, 1.29, 20.12], [-4.57, 3.86, 20.12], [-3.76, 0.0, 20.96], [-1.08, 2.58, 21.16], [0.04, 0.87, 22.07], [-2.21, 4.28, 22.07], [-2.36, 1.7, 22.86], [-14.85, 3.45, 22.88], [-1.24, 0.01, 23.74], [-3.6, 2.55, 23.95], [-4.77, 1.25, 24.77], [-2.41, 3.85, 24.77], [0.13, 3.92, 25.55], [-2.3, 1.29, 25.52], [-1.1, 2.61, 26.25], [-3.42, 5.13, 26.36], [-2.09, 3.67, 27.43], [-5.04, 1.43, 27.42], [0.13, 4.06, 6.74], [-12.33, 1.11, 6.74], [-13.63, 2.58, 7.74], [-11.29, 0.01, 7.77], [-12.17, 3.91, 8.61], [-10.07, 1.25, 8.61], [-12.63, 1.31, 9.41], [-14.62, 3.85, 9.41], [-13.8, 0.0, 10.19], [-11.12, 2.58, 10.42], [-9.99, 0.86, 11.3], [-12.25, 4.29, 11.3], [-12.42, 1.71, 12.14], [-9.82, 3.44, 12.14], [-11.29, 0.0, 13.05], [-13.63, 2.58, 13.25], [-14.78, 1.28, 14.09], [-12.48, 3.87, 14.09], [-9.97, 3.87, 14.77], [-12.27, 1.28, 14.77], [-11.12, 2.58, 15.61], [-13.8, 0.0, 15.8], [-12.33, 3.44, 16.71], [-14.93, 1.71, 16.71], [-14.75, 4.28, 17.5], [-12.5, 0.87, 17.5], [-13.63, 2.58, 18.41], [-11.29, 0.0, 18.61], [-12.09, 3.86, 19.44], [-10.15, 1.29, 19.44], [-12.66, 1.29, 20.12], [-14.6, 3.86, 20.12], [-13.8, 0.0, 20.96], [-11.12, 2.58, 21.16], [-9.99, 0.87, 22.07], [-12.24, 4.28, 22.07], [-12.38, 1.71, 22.93], [-9.85, 3.45, 22.88], [-10.94, 5.15, 23.76], [-13.61, 2.62, 23.99], [-14.81, 1.33, 24.8], [-12.46, 3.93, 24.82], [-9.91, 3.84, 25.56], [-12.34, 1.37, 25.67], [-11.1, 2.61, 26.44], [-13.81, 0.04, 26.47], [-12.07, 3.77, 27.46], [-0.1, 1.58, 27.41], [-4.86, 2.62, 50.83], [-7.39, 0.1, 49.49], [-3.5, 0.03, 49.29], [-6.74, 2.69, 49.43], [-1.47, 2.63, 47.74], [-5.22, 2.66, 47.43], [-3.39, 0.09, 45.74], [-7.16, 0.09, 45.74], [-3.22, 2.67, 45.74], [-5.1, 2.67, 43.9], [-1.34, 2.67, 43.9], [-7.16, 0.09, 42.06], [-3.39, 0.09, 42.06], [-6.98, 2.67, 42.06], [-1.34, 2.67, 40.22], [-5.1, 2.67, 40.22], [-3.39, 0.09, 38.38], [-7.16, 0.09, 38.38], [-3.22, 2.67, 38.38], [-5.1, 2.67, 36.54], [-1.34, 2.67, 36.54], [-7.15, 0.08, 34.69], [-3.45, 0.11, 34.74], [-6.98, 2.66, 34.76], [-1.46, 2.66, 33.04], [-5.23, 2.64, 32.69], [-3.63, 0.1, 30.96], [-7.32, 0.02, 31.17], [-3.03, 2.67, 31.14], [-1.07, 2.64, 29.64], [-12.39, 2.62, 50.83], [-14.92, 0.1, 49.49], [-11.02, 0.03, 49.29], [-14.27, 2.69, 49.43], [-9.0, 2.63, 47.74], [-12.75, 2.66, 47.43], [-10.92, 0.09, 45.74], [-14.69, 0.09, 45.74], [-10.75, 2.67, 45.74], [-12.63, 2.67, 43.9], [-8.87, 2.67, 43.9], [-14.69, 0.09, 42.06], [-10.92, 0.09, 42.06], [-14.51, 2.67, 42.06], [-8.87, 2.67, 40.22], [-12.63, 2.67, 40.22], [-10.92, 0.09, 38.38], [-14.69, 0.09, 38.38], [-10.75, 2.67, 38.38], [-12.63, 2.67, 36.54], [-8.87, 2.67, 36.54], [-14.63, 0.08, 34.68], [-10.97, 0.11, 34.74], [-14.51, 2.65, 34.76], [-9.0, 2.68, 32.98], [-12.71, 2.62, 32.66], [-11.17, 0.07, 30.78], [-14.78, 0.02, 31.16], [-10.56, 2.69, 31.06], [-8.6, 2.56, 29.53]], "largest_force_eV_per_A": 0.032}, "notes_on_the_results": {"warnings": ["Sr₃BiN's bare levels, and so the dipole, are those of its partly filled plane, and may be far from a real surface's. So may the line-up, where the crystals hardly bond.", "In r²SCAN's narrower gaps the two crystals' bands overlap, so charge that passes between them may make the offsets too small.", "The comparison with measurements had no search of the whole zone, and took every spin–orbit shift from r²SCAN, so it doesn't test how the edges of Sr₃BiN are found here."], "why_null": "Values of lattice_lengths_A and fit that aren't known to be sound are left out."}, "run_times": ["structure search with the learned potential PET-MAD and D3 (204 atoms): 612 s on 16 vCPUs (AMD EPYC).", "r²SCAN+rVV10 potentials and edges of a bulk crystal in our DFT code (12 atoms): 8 s on 16 vCPUs (AMD EPYC).", "HSE06 band edges of a bulk crystal in our DFT code (12 atoms): 42 s on 16 vCPUs (AMD EPYC).", "r²SCAN+rVV10 potentials and edges of a bulk crystal in our DFT code (5 atoms): 5 s on 16 vCPUs (AMD EPYC).", "HSE06 band edges of a bulk crystal in our DFT code (5 atoms): 6 s on 16 vCPUs (AMD EPYC).", "r²SCAN+rVV10 relaxation of a slab in our DFT code, 2 runs (144 to 204 atoms): 1,392 to 14,956 s each on 16 vCPUs (Intel Xeon).", "r²SCAN+rVV10 single point of a slab in our DFT code, 2 runs (144 to 204 atoms): 419 to 5,362 s each on 16 vCPUs (Intel Xeon).", "r²SCAN+rVV10 relaxation of a slab in our DFT code (60 atoms): 128 s on 16 vCPUs (Intel Xeon).", "r²SCAN+rVV10 single point of a slab in our DFT code (60 atoms): 92 s on 16 vCPUs (Intel Xeon).", "HSE06 band edges of LuNbO₄, at listed points and over the zone, in our DFT code (12 atoms): 13 s on 16 vCPUs (Intel Xeon).", "HSE06 band edges of Sr₃BiN, at listed points and over the zone, in our DFT code (5 atoms): 8 s on 16 vCPUs (AMD EPYC).", "HSE06 band edges of Sr₃BiN over the zone, without and with spin–orbit coupling, each started from r²SCAN, in our DFT code (5 atoms): 65 s on 16 vCPUs (Intel Xeon)."]}